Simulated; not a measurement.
{"formula": "Ba3SiO", "space_group": "Imma", "property": "Seebeck coefficient against doping and temperature", "of": {"carriers": "electrons"}, "method": {"name": "Boltzmann equation at a constant relaxation time, on HSE06's bands with spin–orbit coupling", "program": "The DFT code and BoltzTraP2 26.3.1", "known_error": "In our tests on 16 doped crystals with gaps under 1 eV in r²SCAN, it missed 66 measured coefficients by 20 μV/K in the median, and nine in ten by under 70. Our tests had bands that were fitted to HSE06's levels at fewer k-points."}, "notes": ["Each mass is that of one parabolic band with as many electrons and the same conductivity or Seebeck coefficient. Those are of the electrons alone, and count the undoped crystal's own among them.", "The values without an axis are for grains of all orientations side by side.", "While one sign of carrier conducts, the coefficient depends on how the relaxation time changes with energy, and not on its length. The second set of values has scattering in proportion to the density of states, which in doped crystals missed measurements by more, nearly always falling short, and sometimes had the wrong sign.", "Doping only moves the Fermi level in the static crystal's bands, which is crude at 10²¹ per cm³. Phonon drag and polarons are left out, and whether the crystal can be so doped or so heated isn't calculated."], "caution": "Some of these results are doubtful; see the notes after them.", "values": {"net_doping_per_cm3": [1e+18, 1e+19, 1e+20, 1e+21], "seebeck_coefficient_microvolt_per_K": {"300 K": [-355, -189, -86, -28], "600 K": [-231, -304, -154, -56], "900 K": [-38, -221, -205, -83]}, "seebeck_coefficient_with_scattering_by_density_of_states_microvolt_per_K": {"300 K": [-252, -89, -31, -10], "600 K": [-168, -188, -69, -20], "900 K": [-36, -144, -109, -30]}, "seebeck_coefficient_by_axis_microvolt_per_K": {"a": {"300 K": [-375, -210, -97, -29], "600 K": [-284, -328, -167, -59], "900 K": [-90, -260, -218, -87]}, "b": {"300 K": [-339, -166, -70, -28], "600 K": [-320, -279, -135, -56], "900 K": [-90, -237, -189, -83]}, "c": {"300 K": [-368, -211, -91, -27], "600 K": [-90, -315, -158, -54], "900 K": [50, -163, -206, -79]}}, "conductivity_over_relaxation_time_1e18_per_ohm_m_s": {"300 K": [0.092, 0.83, 6.2, 41], "600 K": [0.13, 0.68, 5.8, 41], "900 K": [0.66, 0.87, 5.3, 40]}, "conductivity_over_relaxation_time_by_axis_1e18_per_ohm_m_s": {"a": {"300 K": [0.073, 0.69, 6.5, 50], "600 K": [0.11, 0.66, 6.2, 50], "900 K": [0.63, 0.89, 5.9, 49]}, "b": {"300 K": [0.14, 1.2, 6.5, 36], "600 K": [0.14, 0.82, 5.9, 36], "900 K": [0.61, 0.88, 5.3, 35]}, "c": {"300 K": [0.064, 0.59, 5.7, 37], "600 K": [0.13, 0.56, 5.2, 37], "900 K": [0.74, 0.84, 4.8, 35]}}, "undoped_seebeck_coefficient_microvolt_per_K": {"300 K": 35, "600 K": 9, "900 K": -8}, "undoped_seebeck_coefficient_with_scattering_by_density_of_states_microvolt_per_K": {"300 K": -54, "600 K": 3, "900 K": -18}, "undoped_seebeck_coefficient_by_axis_microvolt_per_K": {"a": {"300 K": -46, "600 K": -50, "900 K": -60}, "b": {"300 K": -465, "600 K": -162, "900 K": -62}, "c": {"300 K": 399, "600 K": 168, "900 K": 78}}, "undoped_conductivity_over_relaxation_time_1e18_per_ohm_m_s": {"300 K": 0.0013, "600 K": 0.11, "900 K": 0.65}, "undoped_conductivity_over_relaxation_time_by_axis_1e18_per_ohm_m_s": {"a": {"300 K": 0.0009, "600 K": 0.091, "900 K": 0.62}, "b": {"300 K": 0.0011, "600 K": 0.094, "900 K": 0.59}, "c": {"300 K": 0.0018, "600 K": 0.14, "900 K": 0.75}}, "undoped_carriers_of_each_sign_per_cm3": {"300 K": 6500000000000000.0, "600 K": 7.5e+17, "900 K": 5.8e+18}, "fermi_level_above_the_conduction_band_bottom_eV": {"300 K": [-0.03, 0.04, 0.16, 0.45], "600 K": [-0.13, -0.02, 0.13, 0.44], "900 K": [-0.15, -0.1, 0.09, 0.43]}, "conductivity_mass_in_electron_masses": {"300 K": [0.31, 0.34, 0.45, 0.68], "600 K": [0.41, 0.42, 0.49, 0.69], "900 K": [0.48, 0.49, 0.53, 0.71]}, "seebeck_mass_in_electron_masses": {"300 K": [0.34, 0.41, 0.65, 0.94], "600 K": [0.53, 0.56, 0.68, 0.95], "900 K": [0.66, 0.67, 0.74, 0.97]}, "highest_power_factor_over_relaxation_time_1e10_W_per_m_K2_s": {"300 K": 4.6, "600 K": 14, "900 K": 28}, "doping_at_that_power_factor_per_cm3": {"300 K": 1e+20, "600 K": 2e+20, "900 K": 5e+20}, "seebeck_coefficient_at_that_power_factor_microvolt_per_K": {"300 K": -87, "600 K": -113, "900 K": -109}, "with_a_coefficient_of_at_least_100_microvolt_per_K": {"highest_power_factor_over_relaxation_time_1e10_W_per_m_K2_s": {"300 K": 4.5}, "doping_at_that_power_factor_per_cm3": {"300 K": 7e+19}, "seebeck_coefficient_at_that_power_factor_microvolt_per_K": {"300 K": -100}}, "gap_of_these_bands_eV": 0.34}, "structure": {"cell": {"a": 7.521, "b": 10.699, "c": 7.541}, "sites": [["Ba", "4e", 0, 0.25, 0.0781], ["Ba", "8g", 0.25, 0.5404, 0.25], ["Si", "4e", 0, 0.25, 0.5104], ["O", "4a", 0, 0, 0]], "relaxed_in": "r²SCAN+rVV10", "starting_structure": "a guess, made by putting other elements into another crystal's structure, and relaxing or resizing it with learned potentials"}, "ground_state": {"method": "r²SCAN+rVV10", "program": "dft", "energy_above_hull_meV_per_atom": 0, "magnetic_order": "none"}, "notes_on_the_results": {"notes": ["HSE06's levels were calculated at every k-point. A rough fit to them, from r²SCAN's bands, served only to choose the first of those k-points.", "The bands have a gap of 0.34 eV, against a gap of 0.20 eV in r²SCAN with spin–orbit coupling.", "Within 0.3 eV of their bottom, the conduction bands have minima at Γ (one valley) and at Γ (one valley, 0.08 eV higher).", "The sums count the calculated bands' states within 1.2 eV of the band edges, with BoltzTraP2's limit on the Fermi function's argument (fd._FD_XMAX) set to 60. For the second set, our script finds the mean squared velocity at each energy in bins of 0.005 meV, on up to eight randomly shifted k-meshes.", "BoltzTraP2 interpolated the bands from 142 k-points that symmetry leaves distinct, and misses further points near the edges by about 2 meV. As a check, the sums were repeated with those further points in the interpolation, with other random shifts. That changes the given tables of Seebeck coefficients and conductivities by 2% or less, with a coefficient's size taken as at least 86 μV/K and at most 500.", "The undoped crystal's own electrons and holes change the coefficient by 10 μV/K or more up to 10¹⁸ per cm³ at 600 K and up to 10¹⁹ at 900 K, and the second set's often at heavier doping and lower temperature too. Those values hang on the gap, and on giving electrons and holes the same relaxation time.", "The undoped values hang on the gap, and the coefficient above all on the assumption that electrons and holes have the same relaxation time. At 300 K the two sets disagree even in its sign, so the bands alone don't settle it. At 300 K they hold only for a perfect crystal, since a real one's defects can outnumber so few carriers.", "The highest power factor is sought among the dopings of 10¹⁷ to 10²¹ per cm³ that give the coefficient the carriers' own sign, and leave the Fermi level within 0.5 eV of the gap. At 300 K its coefficient is under 100 μV/K in size, so the carriers' own conduction of heat would leave a poor thermoelectric.", "The remaining notes are on the crystal's structure and ground state.", "In r²SCAN+rVV10, a gap as narrow as this crystal's is often half the real one, or less."]}, "run_times": {"this_property": ["r²SCAN single point, 2 runs (10 atoms): 7 s (3×3×3 k-mesh) and 12 s (5×5×5 k-mesh) on 4 vCPUs.", "r²SCAN single point with band energies (10 atoms, 72 k-points, bands at 92 k-points): 10 s on 16 vCPUs (AMD EPYC).", "r²SCAN single point with band energies, 2 runs (10 atoms, 72 k-points, bands at 4 k-points): 8 to 9 s each on 4 vCPUs.", "r²SCAN+SOC single point with band energies, 6 runs (10 atoms, 72 k-points): from 10 s (bands at 6 k-points) to 28 s (bands at 69 k-points) on 16 vCPUs, summing to 98 s.", "Gaussian-process model of a hybrid's correction to the bands, 4 runs: 1 to 2 s each on 4 vCPUs (AMD EPYC), summing to 5 s.", "HSE06+SOC single point with band energies, 3 runs (10 atoms, 16 k-points, light settings): from 94 s (bands at 19 k-points) to 2.1 min (bands at 23 k-points) on 16 vCPUs (AMD EPYC), summing to 5.4 min.", "HSE06+SOC single point with band energies, 2 runs (10 atoms, 16 k-points, light settings): 1.9 min (bands at 7 k-points) and 38 min (bands at 168 k-points) on 16 vCPUs (Intel Xeon).", "BoltzTraP2, band interpolation and Boltzmann transport, 2 runs (10 atoms, 14 bands): 19 s (142 irreducible k-points) and 26 s (166 irreducible k-points) on 4 vCPUs (AMD EPYC).", "BoltzTraP2, band interpolation and search for valleys (10 atoms, 14 bands, 142 irreducible k-points): 9 s on 4 vCPUs (AMD EPYC).", "Together these used 13 vCPU-hours."]}}